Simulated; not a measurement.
{"subject": "Diffusion of Ir along the coincidence interface of Rh(111) with Ti-terminated TiN(111)", "series": ["Solutes and the host's own atoms diffusing along the coincidence interface of Rh(111) with Ti-terminated TiN(111), in which the moving element changes", "Diffusion of Ir along interfaces of Rh (fcc), in which the liner or cap changes"], "method": "Plane-wave PAW r²SCAN, at a cutoff of 570 eV, with no spin–orbit coupling, zero-point energy, tunnelling or entropy. The periodic cell has 187 sites and one defect, 10.7 Å from its images. Its size is fixed, as are the atoms at its second interface, 13.2 Å away through the Rh and 9.4 Å on the other side. The perfect crystal's cell has 108 sites, and meshes that are about as dense. A learned potential proposed the defect's forms and the hops between them, some of several atoms at once, from 4.5 Å into the Rh, where heights are negative, to 1.0 Å beyond the interface. The guest wasn't tried on the sites of the TiN or inside that, where it may lie lower. An optimiser of ours then relaxed on r²SCAN's forces the forms that might be lowest, and the forms and saddles of the lowest routes, aiming at 0.03 eV/Å, on 4 k-points and with a Gaussian smearing of 0.25 eV. Those runs had no spin. It passed by those of the host's hops that the potential, corrected by the case's DFT results, put about 0.3 eV or more under their route's top. Hops in which atoms pass from site to site in a ring round the cell were left out. Each relaxed hop was traced from end to end, in steps that move no atom by more than about 1 Å, so a short one may have no points but its ends and its top. No frequencies were calculated. Each energy is a single point on 25 k-points, with a search for lower electronic states, extrapolated from a smearing of 0.15 eV. There the program solves a few k-points and interpolates to the rest, and the search's trials take a coarser mesh. The other methods are such single points on r²SCAN's deciding structures, on 25 k-points, scaled to their own volume of Rh: PBEsol (480 eV, lengths × 0.9943) and RPBE (480 eV, lengths × 1.0142). Lengths, charges and moments are r²SCAN's. A route is a chain of hops that carries Ir on without end, at least partly along the named direction, and its migration barrier is its highest point over that defect's lowest form. A guest and its vacancy or extra atom travel together, within about half the cell's width, so routes on which they part are left out. Each activation energy counts from the lowest state in its own cell, so where the interface binds the mover it can have a higher one than the crystal and still carry more. An activation energy adds the cost of forming that defect from the lowest state of Ir in the same cell, with the host's atoms taken from or given to the perfect crystal.", "known_errors": "In random cases without a gap, a second search, twice as hard and on another potential, changed the easiest direction's value by 0.03 eV on average (2% of the mean value), and by over 0.1 eV in 4 of 32, and the other direction's by 0.02 eV on average (1% of the mean value), and by over 0.1 eV in 3 of 32. In tests, mostly of metals' grain boundaries, a new search in a cell of about twice the area changed the easiest direction's value by 0.15 eV on average (8% of the mean value), and by over 0.1 eV in 7 of 12, and the other direction's by 0.13 eV on average (6% of the mean value), and by over 0.1 eV in 3 of 11. One ordered boundary or interface at 0 K isn't a real one, which is more disordered and has many routes.", "lab_check": "This sort missed its lab check, of activation energies along wires' interfaces. Differences between liners or caps were off by 0.39 eV, or 128% of their measured size. Real liners and caps are often amorphous, and ours are crystals.", "clean_interface": {"method": "r²SCAN", "surface_cells_of_wire_and_partner": [16, 13], "angle_between_their_shortest_lattice_vectors_deg": 13.9, "wire_strain_percent": 0, "partner_principal_strains_percent": [-0.4, -0.4], "wire_thickness_A": 13.2, "partner_thickness_A": 9.4, "wire_atoms_in_a_full_layer": 16, "wire_atoms_added_at_the_interface": 0, "wires_outer_layers": [{"atoms": 16, "spacing_from_the_partners_first_layer_A": 2.15}], "pairs_across_the_interface": {"Rh-N": {"shortest_A": 3.32}, "Rh-Ti": {"shortest_A": 2.34, "within_3.62_A": {"pairs_per_nm2": 54.0, "mean_A": 2.91}}}, "work_of_separation_J_m2": 5.56, "work_of_parting_one_layer_within_the_wire_J_m2": 3.4, "found_by": "learned potentials' searches over translations and the number of the wire's atoms, with the lowest forms relaxed in r²SCAN. The orientation and termination were chosen, and the interface was kept sharp."}, "doubts": ["Some of these results are doubtful; see the notes after them."], "in_the_perfect_crystal": [{"defect": "Ir on a site", "searched": {"PET-MAD": {"starts": 5, "forms": 1}, "r²SCAN": {"forms": 1}}, "forms": [{"form": "A", "Ir": {"neighbours_A": {"Rh": [2.68, 2.68, 2.68, 2.68, 2.68, 2.68, 2.68, 2.68, 2.68, 2.68, 2.68, 2.68]}, "next_atom_beyond_those_A": 3.81, "Voronoi_volume_A3": 13.7, "from_the_nearest_Rh_site_A": 0.0, "Bader_charge_e": -0.15}, "over_the_lowest_form_eV": {"r²SCAN": 0.0}}], "lowest_form_over_the_lowest_state_of_Ir_here_eV": {"r²SCAN": 0.0, "PBEsol": 0.0, "RPBE": 0.0}}, {"defect": "Ir in place of Rh, with one Rh vacancy", "searched": {"PET-MAD": {"starts": 20, "forms": 5, "paths": 12}, "r²SCAN": {"forms": 5, "paths": 1}}, "forms": [{"form": "A", "Ir": {"neighbours_A": {"Rh": [2.67, 2.67, 2.67, 2.67, 2.68, 2.68, 2.68, 2.68, 2.7, 2.7, 2.7, 2.7]}, "next_atom_beyond_those_A": 3.8, "Voronoi_volume_A3": 13.7, "from_the_nearest_Rh_site_A": 0.02, "Bader_charge_e": -0.16}, "emptiest_Rh_site_before_it_was_emptied": {"neighbours_A": {"Rh": [2.69, 2.69, 2.69, 2.69, 2.69, 2.69, 2.69, 2.69, 2.69, 2.69, 2.69, 2.69]}, "next_atom_beyond_those_A": 3.8, "Voronoi_volume_A3": 13.7}, "nearest_atom_to_that_site_now_A": 2.64, "Ir_to_that_A": 3.78, "over_the_lowest_form_eV": {"r²SCAN": 0.0}}, {"form": "B", "Ir": {"neighbours_A": {"Rh": [2.68, 2.68, 2.68, 2.68, 2.68, 2.68, 2.69, 2.69, 2.69, 2.69, 2.69, 2.71]}, "next_atom_beyond_those_A": 3.8, "Voronoi_volume_A3": 13.7, "from_the_nearest_Rh_site_A": 0.01, "Bader_charge_e": -0.14}, "emptiest_Rh_site_before_it_was_emptied": {"neighbours_A": {"Rh": [2.69, 2.69, 2.69, 2.69, 2.69, 2.69, 2.69, 2.69, 2.69, 2.69, 2.69, 2.69]}, "next_atom_beyond_those_A": 3.8, "Voronoi_volume_A3": 13.7}, "nearest_atom_to_that_site_now_A": 2.64, "Ir_to_that_A": 5.36, "over_the_lowest_form_eV": {"r²SCAN": 0.03}}, {"form": "C", "Ir": {"neighbours_A": {"Rh": [2.64, 2.64, 2.64, 2.64, 2.67, 2.67, 2.69, 2.69, 2.69, 2.69, 2.7]}, "next_atom_beyond_those_A": 3.76, "Voronoi_volume_A3": 14.5, "from_the_nearest_Rh_site_A": 0.02, "Bader_charge_e": -0.14}, "emptiest_Rh_site_before_it_was_emptied": {"neighbours_A": {"Rh": [2.69, 2.69, 2.69, 2.69, 2.69, 2.69, 2.69, 2.69, 2.69, 2.69, 2.69, 2.69]}, "next_atom_beyond_those_A": 3.8, "Voronoi_volume_A3": 13.7}, "nearest_atom_to_that_site_now_A": 2.63, "Ir_to_that_A": 2.66, "over_the_lowest_form_eV": {"r²SCAN": 0.03}}, {"form": "D", "Ir": {"neighbours_A": {"Rh": [2.68, 2.68, 2.68, 2.68, 2.68, 2.68, 2.69, 2.69, 2.69, 2.69, 2.7, 2.7]}, "next_atom_beyond_those_A": 3.8, "Voronoi_volume_A3": 13.7, "from_the_nearest_Rh_site_A": 0.01, "Bader_charge_e": -0.16}, "emptiest_Rh_site_before_it_was_emptied": {"neighbours_A": {"Rh": [2.69, 2.69, 2.69, 2.69, 2.69, 2.69, 2.69, 2.69, 2.69, 2.69, 2.69, 2.69]}, "next_atom_beyond_those_A": 3.8, "Voronoi_volume_A3": 13.7}, "nearest_atom_to_that_site_now_A": 2.64, "Ir_to_that_A": 4.65, "over_the_lowest_form_eV": {"r²SCAN": 0.05}}], "lowest_form_over_the_lowest_state_of_Ir_here_eV": {"r²SCAN": 1.78, "PBEsol": 2.02, "RPBE": 1.67}, "main_hops": [{"hop": 1, "between_forms": ["C", "C"], "atoms_that_move_A": [["Ir", 2.64]], "Ir_at_the_top": {"neighbours_A": {"Rh": [2.46, 2.46, 2.46, 2.46, 2.87, 2.87, 2.87, 2.87]}, "next_atom_beyond_those_A": 3.54, "Voronoi_volume_A3": 17.1, "Bader_charge_e": -0.05}, "top_over_its_two_ends_eV": {"r²SCAN": [2.26, 2.26]}, "top_over_the_lowest_form_eV": {"r²SCAN": 2.29}}], "lowest_route_in_any_direction": {"hops_in_a_repeat": 4, "repeat_A": 2.69, "highest_hop": 1, "migration_barrier_eV": {"r²SCAN": 2.29, "PBEsol": 2.42, "RPBE": 2.12}}}, {"defect": "Ir as an interstitial, or on a site beside an interstitial Rh atom", "not_calculated": "The learned potential put this defect's forms, and any routes that it found, over 1 eV above another's."}], "at_the_interface": [{"defect": "Ir on a site", "searched": {"PET-MAD": {"starts": 28, "forms": 12}, "r²SCAN": {"forms": 8}}, "forms": [{"form": "A", "Ir": {"height_A": -1.03, "neighbours_A": {"Ti": [2.61, 2.62, 2.97], "Rh": [2.62, 2.65, 2.65, 2.66, 2.7, 2.75, 2.76, 2.78, 2.8]}, "next_atom_beyond_those_A": 3.55, "Voronoi_volume_A3": 14.0, "from_the_nearest_Rh_site_A": 0.01, "Bader_charge_e": -0.77}, "over_the_lowest_form_eV": {"r²SCAN": 0.0}}, {"form": "B", "Ir": {"height_A": -1.07, "neighbours_A": {"Ti": [2.5, 2.78], "Rh": [2.61, 2.66, 2.68, 2.7, 2.72, 2.72, 2.73, 2.76, 2.8]}, "next_atom_beyond_those_A": 3.12, "Voronoi_volume_A3": 14.2, "from_the_nearest_Rh_site_A": 0.02, "Bader_charge_e": -0.72}, "over_the_lowest_form_eV": {"r²SCAN": 0.06}}], "lowest_form_over_the_lowest_state_of_Ir_here_eV": {"r²SCAN": 0.0, "PBEsol": 0.0, "RPBE": 0.0}}, {"defect": "Ir in place of Rh, with one Rh vacancy", "searched": {"PET-MAD": {"starts": 292, "forms": 267, "paths": 249}, "r²SCAN": {"forms": 27, "paths": 9, "further_tops_looked_at": 4}}, "forms": [{"form": "A", "Ir": {"height_A": -1.03, "neighbours_A": {"Ti": [2.59, 2.65, 2.93], "Rh": [2.62, 2.65, 2.66, 2.67, 2.7, 2.74, 2.76, 2.77, 2.8]}, "next_atom_beyond_those_A": 3.56, "Voronoi_volume_A3": 14.0, "from_the_nearest_Rh_site_A": 0.09, "Bader_charge_e": -0.78}, "emptiest_Rh_site_before_it_was_emptied": {"height_A": -1.18, "neighbours_A": {"Ti": [2.34], "Rh": [2.65, 2.65, 2.65, 2.66, 2.68, 2.69, 2.7, 2.71, 2.73]}, "next_atom_beyond_those_A": 3.4, "Voronoi_volume_A3": 14.0}, "nearest_atom_to_that_site_now_A": 2.13, "Ir_to_that_A": 4.87, "over_the_lowest_form_eV": {"r²SCAN": 0.0}}, {"form": "B", "Ir": {"height_A": -1.07, "neighbours_A": {"Ti": [2.44, 2.94, 3.0], "Rh": [2.61, 2.66, 2.68, 2.7, 2.71, 2.72, 2.73, 2.77, 2.78]}, "next_atom_beyond_those_A": 3.64, "Voronoi_volume_A3": 14.1, "from_the_nearest_Rh_site_A": 0.1, "Bader_charge_e": -0.73}, "emptiest_Rh_site_before_it_was_emptied": {"height_A": -1.18, "neighbours_A": {"Ti": [2.34], "Rh": [2.65, 2.65, 2.65, 2.66, 2.68, 2.69, 2.7, 2.71, 2.73]}, "next_atom_beyond_those_A": 3.4, "Voronoi_volume_A3": 14.0}, "nearest_atom_to_that_site_now_A": 2.13, "Ir_to_that_A": 4.6, "over_the_lowest_form_eV": {"r²SCAN": 0.05}}, {"form": "C", "Ir": {"height_A": -3.31, "neighbours_A": {"Rh": [2.65, 2.66, 2.67, 2.68, 2.68, 2.69, 2.69, 2.69, 2.69, 2.7, 2.74, 2.76]}, "next_atom_beyond_those_A": 3.79, "Voronoi_volume_A3": 13.8, "from_the_nearest_Rh_site_A": 0.07, "Bader_charge_e": -0.18}, "emptiest_Rh_site_before_it_was_emptied": {"height_A": -1.18, "neighbours_A": {"Ti": [2.34], "Rh": [2.65, 2.65, 2.65, 2.66, 2.68, 2.69, 2.7, 2.71, 2.73]}, "next_atom_beyond_those_A": 3.4, "Voronoi_volume_A3": 14.0}, "nearest_atom_to_that_site_now_A": 2.13, "Ir_to_that_A": 3.8, "over_the_lowest_form_eV": {"r²SCAN": 0.08}}, {"form": "D", "Ir": {"height_A": -1.05, "neighbours_A": {"Ti": [2.52, 2.69], "Rh": [2.61, 2.63, 2.69, 2.71, 2.73, 2.74, 2.75, 2.77]}, "next_atom_beyond_those_A": 3.14, "Voronoi_volume_A3": 15.2, "from_the_nearest_Rh_site_A": 0.09, "Bader_charge_e": -0.8}, "emptiest_Rh_site_before_it_was_emptied": {"height_A": -1.05, "neighbours_A": {"Ti": [2.47, 2.77], "Rh": [2.62, 2.68, 2.69, 2.72, 2.72, 2.74, 2.74, 2.76, 2.79]}, "next_atom_beyond_those_A": 3.15, "Voronoi_volume_A3": 14.2}, "nearest_atom_to_that_site_now_A": 2.36, "Ir_to_that_A": 2.74, "over_the_lowest_form_eV": {"r²SCAN": 0.64}}, {"form": "E", "Ir": {"height_A": -1.06, "neighbours_A": {"Ti": [2.52, 2.71], "Rh": [2.6, 2.66, 2.68, 2.71, 2.72, 2.74, 2.75, 2.76]}, "next_atom_beyond_those_A": 3.1, "Voronoi_volume_A3": 15.1, "from_the_nearest_Rh_site_A": 0.09, "Bader_charge_e": -0.79}, "emptiest_Rh_site_before_it_was_emptied": {"height_A": -1.06, "neighbours_A": {"Ti": [2.47, 2.78], "Rh": [2.62, 2.66, 2.68, 2.71, 2.72, 2.73, 2.74, 2.77, 2.8]}, "next_atom_beyond_those_A": 3.13, "Voronoi_volume_A3": 14.2}, "nearest_atom_to_that_site_now_A": 2.37, "Ir_to_that_A": 2.78, "over_the_lowest_form_eV": {"r²SCAN": 0.65}}], "lowest_form_over_the_lowest_state_of_Ir_here_eV": {"r²SCAN": 1.4, "PBEsol": 1.49, "RPBE": 1.33}, "main_hops": [{"hop": 1, "between_forms": ["one that isn't listed", "one that isn't listed"], "atoms_that_move_A": [["Rh", 2.57]], "Rh_at_the_top": {"height_A": -0.9, "neighbours_A": {"Ti": [2.43, 2.62, 2.77], "Rh": [2.52, 2.6], "Ir": [2.63]}, "next_atom_beyond_those_A": 3.05, "Voronoi_volume_A3": 17.3, "Bader_charge_e": -0.67}, "top_over_the_lowest_form_eV": {"r²SCAN": 1.91}}, {"hop": 2, "between_forms": ["one that isn't listed", "one that isn't listed"], "atoms_that_move_A": [["Rh", 2.53]], "Rh_at_the_top": {"height_A": -0.95, "neighbours_A": {"Ti": [2.32, 2.81], "Ir": [2.48], "Rh": [2.59, 2.64, 2.92]}, "next_atom_beyond_those_A": 3.06, "Voronoi_volume_A3": 17.4, "Bader_charge_e": -0.56}, "top_over_the_lowest_form_eV": {"r²SCAN": 1.97}}, {"hop": 3, "between_forms": ["E", "D"], "atoms_that_move_A": [["Ir", 2.8]], "Ir_at_the_top": {"height_A": -0.85, "neighbours_A": {"Ti": [2.42, 2.45], "Rh": [2.49, 2.54, 2.64]}, "next_atom_beyond_those_A": 3.05, "Voronoi_volume_A3": 17.2, "Bader_charge_e": -0.91}, "top_over_its_two_ends_eV": {"r²SCAN": [1.35, 1.36]}, "top_over_the_lowest_form_eV": {"r²SCAN": 2.0}}], "lowest_route_along_[-101]": {"hops_in_a_repeat": 17, "repeat_A": {"[-101]": 5.38, "[1-21]": 9.31}, "highest_hop": 3, "migration_barrier_eV": {"r²SCAN": 2.0, "PBEsol": 2.19, "RPBE": 1.85}}, "lowest_route_along_[1-21]": {"hops_in_a_repeat": 17, "repeat_A": {"[-101]": 5.38, "[1-21]": 9.31}, "highest_hop": 3, "migration_barrier_eV": {"r²SCAN": 2.0, "PBEsol": 2.19, "RPBE": 1.85}}}, {"defect": "Ir as an interstitial, or on a site beside an interstitial Rh atom", "not_calculated": "The learned potential put this defect's forms, and any routes that it found, over 1 eV above another's."}], "result": {"in the perfect crystal": {"carried_in_r²SCAN_by": "Ir in place of Rh, with one Rh vacancy", "activation_energy_eV": {"r²SCAN": 4.07, "PBEsol": 4.44, "RPBE": 3.78}}, "along [-101]": {"carried_in_r²SCAN_by": "Ir in place of Rh, with one Rh vacancy", "activation_energy_eV": {"r²SCAN": 3.4, "PBEsol": 3.68, "RPBE": 3.18}}, "along [1-21]": {"carried_in_r²SCAN_by": "Ir in place of Rh, with one Rh vacancy", "activation_energy_eV": {"r²SCAN": 3.4, "PBEsol": 3.68, "RPBE": 3.18}}, "segregation_energy_eV_negative_if_bound": {"r²SCAN": -0.07, "PBEsol": -0.04, "RPBE": -0.06}, "easiest_top_over_the_lowest_state_in_the_perfect_crystal_eV": {"r²SCAN": 3.33, "PBEsol": 3.64, "RPBE": 3.12}, "easiest_direction_less_the_perfect_crystal_eV": {"r²SCAN": -0.67, "PBEsol": -0.77, "RPBE": -0.61}, "agreement": "The methods agree on the sign. In r²SCAN, PBEsol and RPBE the activation energy is lower along the interface. They span 0.16 eV, or 21% of the largest.", "with_the_segregation_energy_counted": {"about": "That difference plus the segregation energy is the change in the activation energy of the flux of Ir, while it's dilute and in equilibrium with the perfect crystal. A strongly bound one soon fills its sites, and then gains less.", "easiest_direction_less_the_perfect_crystal_eV": {"r²SCAN": -0.73, "PBEsol": -0.8, "RPBE": -0.66}, "agreement": "The methods agree on the sign. In r²SCAN, PBEsol and RPBE that flux has a lower activation energy along the interface. They span 0.14 eV, or 18% of the largest."}, "log10_rates": {"about": "The common logarithm of (kT/h) exp(−E/kT), per second, with that activation energy as E. The prefactor is assumed, and entropies and correlation are left out, so it may be off by a few powers of ten.", "at_100_C": {"easiest direction": {"r²SCAN": -33.0, "PBEsol": -36.8, "RPBE": -30.1, "spread": 6.7}, "perfect crystal": {"r²SCAN": -42.1, "PBEsol": -47.1, "RPBE": -38.2, "spread": 8.9}}, "at_400_C": {"easiest direction": {"r²SCAN": -12.3, "PBEsol": -14.4, "RPBE": -10.7, "spread": 3.7}, "perfect crystal": {"r²SCAN": -17.3, "PBEsol": -20.1, "RPBE": -15.2, "spread": 4.9}}}}, "structures": {"of": "Ir in place of Rh, with one Rh vacancy, at the interface, relaxed in r²SCAN", "cell_A": [[10.7495, 0.0, 0.0], [-5.3747, 9.3093, 0.0], [5.3747, -3.1031, 22.6404]], "interface_at_z_A": 11.32, "symbols": "N N N N N N N N N N N N N Ti Ti Ti Ti Ti Ti Ti Ti Ti Ti Ti Ti Ti Rh Rh Rh Rh Rh Rh Rh Rh Rh Rh Rh Rh Rh Rh Rh Rh Ti Ti Ti Ti Ti Ti Ti Ti Ti Ti Ti Ti Ti N N N N N N N N N N N N N Ti Ti Ti Ti Ti Ti Ti Ti Ti Ti Ti Ti Ti N N N N N N N N N N N N N Ti Ti Ti Ti Ti Ti Ti Ti Ti Ti Ti Ti Ti Rh Rh Rh Rh Rh Rh Rh Rh Rh Rh Rh Rh Rh Rh Rh Rh Rh Rh Rh Rh Rh Rh Rh Rh Rh Rh Rh Rh Rh Rh Rh Rh Rh Rh Rh Rh Rh Rh Rh Rh Rh Rh Rh Rh Rh Rh Rh Rh Rh Rh Rh Rh Rh Rh Rh Rh Rh Rh Rh Rh Rh Rh Rh Rh Rh Rh Rh Rh Rh Rh Rh Rh Rh Rh Rh Rh Rh Rh Ir", "lowest_form_A": [[9.93, 3.37, 18.46], [12.0, 1.18, 18.49], [2.04, 4.05, 18.47], [14.06, -0.97, 18.46], [4.16, 1.89, 18.52], [4.92, 4.77, 18.52], [-0.01, 6.21, 18.44], [6.21, -0.24, 18.47], [7.03, 2.67, 18.52], [7.85, 5.52, 18.47], [8.24, -2.38, 18.46], [9.1, 0.5, 18.49], [11.13, -1.67, 18.49], [8.7, 2.19, 19.66], [10.74, 0.0, 19.64], [11.54, 2.84, 19.67], [12.8, -2.11, 19.67], [2.91, 0.68, 19.66], [3.64, 3.53, 19.66], [9.51, 5.06, 19.66], [4.99, -1.45, 19.66], [5.87, 1.4, 19.66], [6.59, 4.39, 19.66], [1.61, 5.72, 19.66], [7.88, -0.72, 19.67], [4.5, 6.45, 19.66], [-0.01, 6.21, 21.76], [3.95, -0.75, 21.79], [2.63, 1.65, 21.8], [1.39, 3.95, 21.79], [2.73, 6.26, 21.79], [6.63, -0.76, 21.79], [5.28, 1.58, 21.92], [4.09, 3.95, 21.92], [5.47, 6.21, 21.8], [9.43, -0.79, 21.76], [8.0, 1.46, 21.8], [6.73, 3.8, 21.92], [8.09, 6.13, 21.79], [12.08, -0.73, 21.76], [10.71, 1.54, 21.76], [9.42, 3.81, 21.79], [7.39, 7.13, 12.4], [9.48, 4.9, 12.39], [4.85, -1.44, 12.39], [0.85, 2.83, 12.4], [1.66, 5.75, 12.2], [7.78, -0.7, 12.38], [2.84, 0.71, 12.4], [3.73, 3.61, 12.39], [4.54, 6.48, 12.38], [10.73, -0.02, 12.42], [5.73, 1.45, 12.4], [6.59, 4.25, 12.4], [8.65, 2.1, 12.38], [-1.69, 6.63, 13.55], [0.42, 4.53, 13.5], [1.19, 7.38, 13.5], [2.49, 2.38, 13.58], [3.26, 5.27, 13.52], [9.46, -1.18, 13.56], [4.51, 0.23, 13.58], [5.35, 3.1, 13.61], [6.16, 5.94, 13.59], [12.38, -0.5, 13.57], [7.4, 0.96, 13.59], [8.24, 3.78, 13.6], [10.33, 1.67, 13.57], [7.82, 5.47, 14.78], [9.91, 3.33, 14.77], [-0.01, 6.18, 14.72], [11.98, 1.18, 14.79], [2.05, 4.07, 14.74], [2.85, 6.92, 14.74], [3.28, -0.97, 14.78], [4.12, 1.9, 14.78], [4.93, 4.77, 14.78], [11.13, -1.68, 14.79], [6.17, -0.25, 14.76], [7.0, 2.62, 14.79], [9.07, 0.48, 14.79], [9.5, 5.01, 16.01], [11.57, 2.86, 16.02], [1.63, 5.73, 15.99], [2.88, 0.7, 16.03], [3.7, 3.58, 16.03], [4.51, 6.44, 16.02], [4.94, -1.44, 16.01], [5.77, 1.42, 16.04], [6.59, 4.3, 16.04], [12.79, -2.16, 16.02], [7.83, -0.72, 16.02], [8.67, 2.15, 16.03], [10.73, -0.0, 16.03], [8.26, 3.83, 17.28], [10.34, 1.68, 17.27], [0.41, 4.54, 17.27], [12.39, -0.49, 17.26], [2.47, 2.38, 17.28], [3.28, 5.25, 17.28], [9.08, 6.68, 17.27], [4.54, 0.23, 17.29], [5.36, 3.11, 17.31], [6.18, 5.97, 17.28], [6.6, -1.9, 17.26], [7.44, 0.96, 17.28], [9.48, -1.19, 17.26], [-4.01, 8.58, 1.44], [-0.0, 1.56, 1.43], [-1.37, 3.9, 1.45], [-2.67, 6.27, 1.45], [-1.31, 8.59, 1.45], [2.68, 1.58, 1.42], [1.32, 3.88, 1.44], [0.02, 6.23, 1.48], [1.4, 8.53, 1.44], [5.41, 1.57, 1.41], [4.04, 3.89, 1.41], [2.72, 6.2, 1.45], [4.07, 8.54, 1.43], [8.08, 1.55, 1.41], [6.72, 3.92, 1.41], [5.4, 6.24, 1.42], [-2.65, 7.81, 3.64], [1.37, 0.82, 3.64], [0.01, 3.14, 3.63], [-1.32, 5.47, 3.64], [0.04, 7.8, 3.63], [4.07, 0.82, 3.62], [2.71, 3.14, 3.62], [1.38, 5.45, 3.64], [2.73, 7.78, 3.63], [6.75, 0.81, 3.62], [5.4, 3.14, 3.61], [4.07, 5.45, 3.62], [5.41, 7.79, 3.64], [9.43, 0.8, 3.62], [8.08, 3.13, 3.62], [6.75, 5.47, 3.62], [-1.29, 7.03, 5.82], [2.73, 0.05, 5.82], [1.38, 2.38, 5.83], [0.04, 4.7, 5.81], [1.4, 7.02, 5.81], [5.43, 0.05, 5.81], [4.07, 2.36, 5.82], [2.72, 4.69, 5.82], [4.07, 7.02, 5.82], [8.12, 0.05, 5.81], [6.76, 2.38, 5.81], [5.4, 4.7, 5.82], [6.75, 7.03, 5.82], [10.8, 0.05, 5.82], [9.45, 2.38, 5.82], [8.09, 4.71, 5.81], [0.08, 6.26, 7.99], [4.13, -0.71, 8.0], [2.75, 1.6, 8.02], [1.38, 3.94, 8.04], [2.73, 6.21, 8.02], [6.82, -0.72, 7.99], [5.45, 1.61, 8.0], [4.07, 3.91, 8.01], [5.42, 6.24, 8.02], [9.48, -0.73, 8.02], [8.11, 1.63, 8.01], [6.75, 3.94, 8.01], [8.11, 6.28, 7.99], [12.16, -0.71, 8.02], [10.78, 1.63, 8.02], [9.43, 3.97, 8.0], [0.21, 7.78, 10.16], [4.16, 0.82, 10.29], [2.68, 3.15, 10.25], [4.04, 5.42, 10.24], [2.82, 7.73, 10.22], [6.86, 0.84, 10.27], [5.43, 3.15, 10.3], [6.78, 5.56, 10.28], [9.48, 0.82, 10.3], [8.11, 3.26, 10.27], [-1.23, 5.6, 10.18], [-2.57, 7.9, 10.27], [1.37, 0.86, 10.31], [-0.01, 3.22, 10.25], [5.47, 7.83, 10.3]], "top_of_the_easiest_route_A": [[9.93, 3.37, 18.46], [12.0, 1.18, 18.49], [2.04, 4.05, 18.47], [14.06, -0.97, 18.46], [4.16, 1.89, 18.52], [4.92, 4.77, 18.52], [-0.01, 6.21, 18.44], [6.21, -0.24, 18.47], [7.03, 2.67, 18.52], [7.85, 5.52, 18.47], [8.24, -2.38, 18.46], [9.1, 0.5, 18.49], [11.13, -1.67, 18.49], [8.7, 2.19, 19.66], [10.74, 0.0, 19.64], [11.54, 2.84, 19.67], [12.8, -2.11, 19.67], [2.91, 0.68, 19.66], [3.64, 3.53, 19.66], [9.51, 5.06, 19.66], [4.99, -1.45, 19.66], [5.87, 1.4, 19.66], [6.59, 4.39, 19.66], [1.61, 5.72, 19.66], [7.88, -0.72, 19.67], [4.5, 6.45, 19.66], [-0.01, 6.21, 21.76], [3.95, -0.75, 21.79], [2.63, 1.65, 21.8], [1.39, 3.95, 21.79], [2.73, 6.26, 21.79], [6.63, -0.76, 21.79], [5.28, 1.58, 21.92], [4.09, 3.95, 21.92], [5.47, 6.21, 21.8], [9.43, -0.79, 21.76], [8.0, 1.46, 21.8], [6.73, 3.8, 21.92], [8.09, 6.13, 21.79], [12.08, -0.73, 21.76], [10.71, 1.54, 21.76], [9.42, 3.81, 21.79], [7.43, 7.12, 12.38], [9.54, 4.91, 12.38], [4.9, -1.46, 12.4], [0.92, 2.86, 12.34], [1.74, 5.78, 12.41], [7.83, -0.67, 12.39], [2.89, 0.71, 12.36], [3.74, 3.62, 12.39], [4.58, 6.48, 12.4], [10.76, 0.0, 12.42], [5.75, 1.48, 12.32], [6.62, 4.27, 12.42], [8.7, 2.11, 12.39], [-1.67, 6.63, 13.54], [0.46, 4.54, 13.54], [1.22, 7.42, 13.55], [2.51, 2.38, 13.61], [3.32, 5.28, 13.61], [9.49, -1.17, 13.57], [4.54, 0.24, 13.51], [5.36, 3.11, 13.59], [6.19, 5.95, 13.59], [12.39, -0.5, 13.56], [7.42, 0.99, 13.57], [8.27, 3.8, 13.59], [10.37, 1.69, 13.55], [7.85, 5.48, 14.77], [9.94, 3.34, 14.77], [-0.0, 6.2, 14.75], [11.99, 1.19, 14.78], [2.07, 4.06, 14.78], [2.88, 6.95, 14.78], [3.29, -0.96, 14.77], [4.14, 1.9, 14.77], [4.95, 4.78, 14.79], [11.15, -1.68, 14.79], [6.18, -0.22, 14.75], [7.03, 2.63, 14.78], [9.09, 0.49, 14.79], [9.51, 5.01, 16.01], [11.58, 2.86, 16.02], [1.65, 5.73, 16.02], [2.9, 0.71, 16.02], [3.72, 3.58, 16.04], [4.53, 6.45, 16.04], [4.95, -1.43, 16.01], [5.78, 1.44, 16.04], [6.61, 4.3, 16.04], [12.81, -2.15, 16.02], [7.84, -0.7, 16.02], [8.68, 2.16, 16.03], [10.74, 0.01, 16.02], [8.26, 3.83, 17.28], [10.34, 1.68, 17.26], [0.42, 4.54, 17.27], [12.4, -0.49, 17.26], [2.48, 2.37, 17.28], [3.29, 5.25, 17.29], [9.09, 6.68, 17.27], [4.55, 0.24, 17.28], [5.37, 3.1, 17.31], [6.18, 5.98, 17.28], [6.6, -1.9, 17.27], [7.44, 0.97, 17.28], [9.49, -1.18, 17.27], [-4.04, 8.57, 1.43], [-0.04, 1.55, 1.43], [-1.4, 3.88, 1.45], [-2.7, 6.26, 1.44], [-1.34, 8.58, 1.45], [2.65, 1.56, 1.41], [1.29, 3.86, 1.44], [-0.01, 6.21, 1.49], [1.37, 8.52, 1.44], [5.38, 1.56, 1.41], [4.01, 3.87, 1.41], [2.7, 6.18, 1.45], [4.04, 8.53, 1.42], [8.06, 1.54, 1.41], [6.7, 3.9, 1.41], [5.38, 6.23, 1.42], [-2.7, 7.78, 3.62], [1.32, 0.79, 3.61], [-0.03, 3.11, 3.63], [-1.36, 5.45, 3.64], [-0.0, 7.78, 3.63], [4.02, 0.8, 3.62], [2.67, 3.11, 3.62], [1.34, 5.43, 3.63], [2.69, 7.76, 3.62], [6.7, 0.78, 3.62], [5.35, 3.11, 3.61], [4.03, 5.43, 3.62], [5.37, 7.77, 3.62], [9.38, 0.78, 3.62], [8.02, 3.11, 3.62], [6.7, 5.44, 3.62], [-1.36, 7.01, 5.8], [2.67, 0.01, 5.8], [1.32, 2.33, 5.8], [-0.02, 4.66, 5.81], [1.34, 6.99, 5.8], [5.37, 0.03, 5.82], [4.01, 2.32, 5.82], [2.67, 4.64, 5.82], [4.01, 6.98, 5.82], [8.05, 0.02, 5.81], [6.69, 2.34, 5.82], [5.35, 4.66, 5.81], [6.69, 7.0, 5.8], [10.72, 0.01, 5.81], [9.38, 2.35, 5.81], [8.04, 4.68, 5.8], [-0.02, 6.23, 7.95], [4.05, -0.75, 7.98], [2.63, 1.54, 7.99], [1.32, 3.85, 8.03], [2.67, 6.15, 8.0], [6.73, -0.75, 7.98], [5.32, 1.56, 8.09], [4.02, 3.84, 8.02], [5.34, 6.2, 8.02], [9.38, -0.79, 8.01], [8.02, 1.59, 8.01], [6.7, 3.91, 7.98], [8.02, 6.25, 7.97], [12.08, -0.76, 8.01], [10.68, 1.58, 8.0], [9.36, 3.93, 7.98], [1.25, 5.38, 10.16], [0.08, 7.78, 10.16], [3.92, 5.32, 10.3], [2.72, 7.67, 10.25], [6.75, 0.78, 10.26], [5.54, 3.24, 10.24], [6.72, 5.57, 10.28], [5.38, 7.78, 10.31], [9.35, 0.76, 10.32], [8.07, 3.22, 10.28], [-1.38, 5.61, 10.16], [-2.61, 8.02, 10.28], [1.17, 0.79, 10.2], [-0.1, 3.12, 10.24], [3.3, 2.15, 10.47]]}, "notes_on_the_results": {"doubts": ["For Ir in place of Rh, with one Rh vacancy, at the interface: the host can rebuild around it into a structure that is 0.74 eV lower in r²SCAN, at the relaxations' settings. That was set aside, so its forms here are only metastable, and a route through rebuilt ones might have a lower top."]}, "run_times": ["search for forms and paths on the learned potential PET-MAD, 15 runs (107 to 187 atoms): 2 to 3,048 s each on 8 vCPUs (AMD EPYC, Intel Xeon).", "search for forms and paths on the learned potential PET-MAD, 2 runs (186 to 188 atoms): 2,622 to 9,862 s each on 16 vCPUs (AMD EPYC, Intel Xeon).", "force constants on the learned potential PET-MAD, from which DFT's optimiser starts, 17 runs (186 to 187 atoms): 65 to 389 s each on 8 vCPUs (AMD EPYC, Intel Xeon).", "r²SCAN relaxations of forms, paths and saddles in the DFT code, 18 runs (186 to 187 atoms): 17 to 129 s each on one H100.", "r²SCAN single point, with a search for lower electronic states, in the DFT code, 17 runs (107 to 187 atoms): 43 to 153 s each on one H100.", "PBEsol stresses of the perfect crystal, for its lattice, in the DFT code (1 atoms): 6 s on 16 vCPUs (AMD EPYC).", "PBEsol single point, with a search for lower electronic states, in the DFT code, 10 runs (107 to 187 atoms): 23 to 52 s each on one H100.", "RPBE stresses of the perfect crystal, for its lattice, in the DFT code (1 atoms): 5 s on 16 vCPUs (AMD EPYC).", "RPBE single point, with a search for lower electronic states, in the DFT code, 11 runs (107 to 187 atoms): 25 to 75 s each on one H100.", "r²SCAN single point, with a search for lower electronic states, in the DFT code, in which at least one calculation stopped for want of memory: 95 s on 16 vCPUs (Intel Xeon).", "PBEsol single point, with a search for lower electronic states, in the DFT code, 2 runs (108 to 187 atoms): 21 to 75 s each on one H200.", "r²SCAN relaxations of forms, paths and saddles in the DFT code, 6 runs (107 to 108 atoms): 317 to 872 s each on 8 vCPUs (AMD EPYC 9755).", "r²SCAN single point, with a search for lower electronic states, in the DFT code (108 atoms): 765 s on 16 vCPUs (Intel Xeon).", "RPBE single point, with a search for lower electronic states, in the DFT code (108 atoms): 22 s on one H200."]}